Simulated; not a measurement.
{"series": "Adsorption of the hydrides of C, N, O and F on GaAs(110), with one OH on each top Ga and one H on each top As", "what_changes": "the element", "about": "These values are gathered from the members' own records, and the series may have further members that aren't given here. A pair of members is compared in the methods that have both. The methods disagree on it if two put it in opposite orders, each by more than any stated margin, and it's otherwise too close to tell if one is within that margin. Signs are counted likewise. A percentage is null where the mean size is within the margin. Agreement between methods doesn't show that they're right.", "quantities": [{"quantity": "adsorption energy, in eV", "methods_and_checks": ["Plane-wave PAW DFT, with one adsorbate in a periodic slab's cell. A learned potential proposed the poses, r²SCAN+rVV10 relaxed the best, and the other functionals took its lowest structure, which they relaxed again on metals and left as it was elsewhere, so another form may be lower in them. Each value is for the lowest structure found in which the adsorbate stays whole, counted from the clean slab and the free adsorbate, and is negative for binding. A member that reacted in every start, or in effect in its lowest structure, is missing. Reactions weren't searched for and no barrier was calculated, so a member with no remark on a lower product may be only metastable too. Members can also differ in their cell, as each one's coverage shows, and unlike surfaces in their slab's thickness and in how fully they're ended."], "members": [{"member": "CH4", "note": "0.7 per nm²; no bond to the surface; counted from a metastable form of the clean slab; its class is unchecked against measurements", "r²SCAN+rVV10": -0.15, "rev-vdW-DF2": -0.12, "RPBE-D3": -0.16, "HSE06-D3": -0.16, "ωB97M-V": -0.16}, {"member": "NH3", "note": "0.7 per nm²; N bonded to the surface's Ga at 2.06 Å, hydrogen-bonded, with 1 As–Ga bond of the slab opened; counted from a metastable form of the clean slab; the search also met a lower product of a reaction, at -1.32 eV in r²SCAN+rVV10; its class is unchecked against measurements", "r²SCAN+rVV10": -0.71, "rev-vdW-DF2": -0.69, "RPBE-D3": -0.6, "HSE06-D3": -0.62, "ωB97M-V": -0.68}, {"member": "H2O", "note": "0.7 per nm²; hydrogen-bonded; counted from a metastable form of the clean slab; the search also met a lower product of a reaction, at -1.12 eV in r²SCAN+rVV10; its class is unchecked against measurements", "r²SCAN+rVV10": -0.7, "rev-vdW-DF2": -0.66, "RPBE-D3": -0.59, "HSE06-D3": -0.68, "ωB97M-V": -0.64}, {"member": "HF", "note": "0.7 per nm²; hydrogen-bonded; counted from a metastable form of the clean slab; its class is unchecked against measurements; its own record has a doubt. ", "r²SCAN+rVV10": -0.89, "rev-vdW-DF2": -0.84, "RPBE-D3": -0.75, "HSE06-D3": -0.84, "ωB97M-V": -0.8}], "agreement": {"margin": 0.05, "all methods": {"on_each_member's_sign": {"agree": 4, "disagree": 0}, "on_each_pair's_order": {"agree": 5, "disagree": 0, "too_close_to_tell": 1}}, "rev-vdW-DF2 against r²SCAN+rVV10": {"on_each_member's_sign": {"agree": 4, "disagree": 0}, "on_each_pair's_order": {"agree": 5, "disagree": 0, "too_close_to_tell": 1}, "mean_difference": 0.035, "mean_absolute_difference_as_percent_of_the_mean_size": 5.7, "mean_absolute_difference_in_changes_between_members_as_percent_of_their_mean_size": 4.5}, "RPBE-D3 against r²SCAN+rVV10": {"on_each_member's_sign": {"agree": 4, "disagree": 0}, "on_each_pair's_order": {"agree": 5, "disagree": 0, "too_close_to_tell": 1}, "mean_difference": 0.0875, "mean_absolute_difference_as_percent_of_the_mean_size": 15.1, "mean_absolute_difference_in_changes_between_members_as_percent_of_their_mean_size": 20.2}, "HSE06-D3 against r²SCAN+rVV10": {"on_each_member's_sign": {"agree": 4, "disagree": 0}, "on_each_pair's_order": {"agree": 5, "disagree": 0, "too_close_to_tell": 1}, "mean_difference": 0.0375, "mean_absolute_difference_as_percent_of_the_mean_size": 6.9, "mean_absolute_difference_in_changes_between_members_as_percent_of_their_mean_size": 14.8}, "ωB97M-V against r²SCAN+rVV10": {"on_each_member's_sign": {"agree": 4, "disagree": 0}, "on_each_pair's_order": {"agree": 5, "disagree": 0, "too_close_to_tell": 1}, "mean_difference": 0.0425, "mean_absolute_difference_as_percent_of_the_mean_size": 7.8, "mean_absolute_difference_in_changes_between_members_as_percent_of_their_mean_size": 14.8}}}]}